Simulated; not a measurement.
{"material": "C2/m NbSb₂(001) on Cc Cu₂GeS₃(010)", "family": "metals on semiconductors and insulators", "design": {"substrate": "Cu2GeS3", "film": "NbSb2", "fit": 1}, "method": "One abrupt interface between two stoichiometric slabs in vacuum, at 0 K, with the film strained to the substrate. Indices are on the axes of each space group's standard setting. Each crystal was relaxed beforehand in r²SCAN+rVV10 in VASP. The learned potential PET-MAD ranked its faces and endings, and with D3 chose the arrangement, and but for magnetic metals and some other magnets set the film's thinning and inner displacements and each slab's far face, which DFT holds as they are. r²SCAN+rVV10 in our DFT code (PAW, 480 eV, dipole correction) relaxed up to 6 Å on each side of the interface, and the same atoms of each slab alone, for up to three pairs of endings. The values are those of the pair with the highest work of separation less the cost of its two cuts, which is the potential's less what the bare slabs gain in DFT. Band edges are those of the unstrained bulk crystals in HSE06, plus any spin–orbit shift from r²SCAN in VASP, lined up by the atoms' potentials in each slab's middle, and followed to the interface along any field there.", "check_against_measurements": {"summary": "The barriers were compared with published measurements on 249 pairs, whatever face was measured and with a pair's two barriers related by its measured gap, and were 0.45 eV off for electrons and 0.53 for holes (root mean square), with the largest misses on wide gaps. Their differences between two substrates under one metal beat predicting none, though for electrons only narrowly without the gaps of over 5 eV, but those between two metals on one substrate didn't: they were 0.44 eV off against 0.38, though 70% of those measured at 0.2 eV or more had the right sign. The works were compared with those of 62 pairs, mostly from liquid drops on ceramics or glass and then raised by 28% (the median by which the solid metals' calculated surface energies exceed their liquids' measured surface tensions), and were 0.76 J/m² too high on average, most of all on nitrides, SiC and diamond, and their differences were worse than predicting none (1.04 against 0.54 J/m²). The dipole is unchecked. Where two metals' barriers were calculated to differ by 0.65 eV or more, the measured difference was typically a third of that, so a ranking of metals is the calculation's, and may not hold in real contacts. The 25 electron barriers that were calculated at 0.6 eV or less, with 1.5 eV or more for holes, were 0.5 eV too low on average. About a fifth of the library was added after this comparison: most of its magnets, ordered alloys and semimetals, every crystal of over 24 atoms, and those with Pr, Nd or a noble gas. Eleven electron barriers with those metals, seven of them Cr's, were then 0.77 eV off, or 0.43 without Cr on BN, which was 2.2 eV too low. Three more were stopped unfinished.", "properties": {"electron barrier": {"bar": "missed, with an error in a change of substrate of 0.63 eV, against a bar of 0.40 and 1.31 for predicting no change", "least_change_taken_as_resolved": "0.65 eV"}, "hole barrier": {"bar": "missed, with an error in a change of substrate of 0.80 eV, against a bar of 0.40 and 1.71 for predicting no change", "least_change_taken_as_resolved": "0.8 eV"}}, "failed": {"a barrier's change between two metals on one substrate": "an error of 0.44 eV, against a bar of 0.40 and 0.38 for predicting no change", "work of separation": "an error in a change of 1.04 J/m², against a bar of 0.45 and 0.54 for predicting no change"}}, "known_limit": "Against measurements of liquid metals on crystals with a gap, this method's works of separation did worse than predicting no change. They are those of ideal, clean faces, and can be many times the measured ones, above all on diamond, SiC and nitrides. Our DFT code often warns that a k-mesh, which is shifted off Γ, lacks the crystal's symmetry. For 107 bulk crystals with that warning, the HSE06 gaps were within 0.1 eV of VASP's. Its effect on the slabs is untested.", "warnings": ["Nothing tests how far the two crystals would react in time, or whether this interface could be grown. Other faces, endings or oxygen contents can give very different values."], "caution": "Some of these results are doubtful; see the notes after them.", "substrate": {"formula": "Cu2GeS3", "space_group": "Cc", "lattice_lengths_A": [6.401, 11.17, 6.419], "face": "(010)", "cells_in_the_ending": 1, "outer_planes_before_relaxing": "CuGeS₂, Cu₂S₂ at 1.9 Å", "on_the_relaxed_bare_face": "each element's outermost atom lies at a depth of 0.0 Å for S, 0.7 Å for Ge and 0.8 Å for Cu", "hse06_gap_eV": 1.23, "r2scan_rvv10_gap_without_spin_orbit_coupling_eV": 0.46, "spin_orbit_coupling_included": true, "bare_ionisation_energy_eV": 5.76, "bare_electron_affinity_eV": 4.53}, "film": {"formula": "NbSb2", "space_group": "C2/m", "lattice_lengths_A": [10.262, 3.658, 8.371], "face": "(001)", "cells_in_the_ending": 1, "outer_planes_before_relaxing": "Nb, Sb at 0.6 Å, Sb at 2.2 Å, Nb at 2.8 Å", "on_the_relaxed_bare_face": "each element's outermost atom lies at a depth of 0.0 Å for Sb and 0.1 Å for Nb", "note": "The lattice lengths are the unstrained crystal's, and the bare levels the strained film's.", "bare_work_function_eV": 3.75}, "fit": "4 cells of NbSb₂(001) on 2 of Cu₂GeS₃(010), with [010] along [101], in 77.7 Å² and 144 atoms; the film is strained by +1.9% and +1.6% in the plane and −1.3% along its normal", "values": {"electron_barrier_eV": 0.31, "hole_barrier_eV": 0.92, "work_of_separation_J_per_m2": 2.34, "shortest_distance_across_A": 2.48, "interface_dipole_eV": -1.1}, "standard_errors": {}, "definitions": {"electron_barrier_eV": "The substrate's conduction edge less the Fermi level.", "hole_barrier_eV": "The Fermi level less the substrate's valence edge.", "work_of_separation_J_per_m2": "The energy to part the interface into two relaxed slabs, with the film still strained.", "shortest_distance_across_A": "The shortest distance between an atom of the substrate and one of the film.", "interface_dipole_eV": "How far joining raises the film's levels against the substrate's, from where a common vacuum level puts them."}, "search": ["the learned potential PET-MAD, with D3's dispersion, relaxed 48 placings of 3 pairs of endings, and has a work of separation of 2.48 J/m² for this one", "Cu₂GeS₃ ends, before relaxing and in one cell of its face, in CuGeS₂, Cu₂S₂ at 1.9 Å", "NbSb₂ ends, before relaxing and in one cell of its face, in Nb, Sb at 0.6 Å, Sb at 2.2 Å, Nb at 2.8 Å"], "other_endings": ["in the same DFT with NbSb₂ ending in Sb, Nb at 2.0 Å, Sb at 2.6 Å, which ranks 1.38 J/m² behind: electron barrier 0.56 eV, hole barrier 0.67 eV, dipole −0.35 eV and work of separation 0.90 J/m², with a bare work function of 4.74 eV for NbSb₂ and Sb–Cu nearest across (its joined cell's furthest atom, of Sb, moved 1.16 Å; less sure, for a rearranged bare slab)"], "bonding": "shortest distance across 2.48 Å (Nb–S, the film's atom first); contacts within 1.17 times their covalent radii and 0.7 Å of both atoms' shortest: Nb–S 10.3 per nm² at 2.48–2.66 Å, Sb–Cu 5.2 per nm² at 2.69–2.78 Å, Nb–Ge 2.6 per nm² at 2.71 Å, Nb–Cu 2.6 per nm² at 2.78 Å, Sb–Ge 2.6 per nm² at 2.87–2.88 Å", "structure": {"cell_A": [[-4.305, 6.067, 0.0], [-8.496, -6.067, 0.0], [0.0, 0.0, 48.0]], "symbols": "S S Cu Ge S Cu Cu S Ge Cu S S S S Cu Ge S Cu Cu S Ge Cu S S S S Cu Ge S Cu Cu S Ge Cu S S S S Cu Ge S Cu Cu S Ge Cu S S S S Cu Ge S Cu Cu S Ge Cu S S S S Cu Ge S Cu Cu S Ge Cu S S S S Cu Ge S Cu Cu S Ge Cu S S S S Cu Ge S Cu Cu S Ge Cu S S Sb Sb Nb Sb Sb Nb Sb Sb Nb Sb Sb Nb Sb Sb Nb Sb Sb Nb Sb Sb Nb Sb Sb Nb Sb Sb Nb Sb Sb Nb Sb Sb Nb Sb Sb Nb Sb Sb Nb Sb Sb Nb Sb Sb Nb Sb Sb Nb", "substrate_atoms": 96, "positions_from_the_learned_potential_A": [[-10.55, -0.78, 6.53], [-8.42, -3.73, 6.62], [-12.37, 0.24, 7.32], [-10.28, -2.81, 7.21], [-3.15, 2.24, 8.58], [-9.63, -0.06, 8.52], [-5.32, 2.99, 8.6], [-7.44, -0.78, 8.67], [-4.22, 5.94, 10.45], [-10.64, -3.03, 10.48], [-10.6, -0.74, 10.48], [-8.49, -3.85, 10.5], [-7.45, -0.81, 12.35], [-3.15, 2.28, 12.37], [-9.6, -0.0, 12.38], [-5.26, 2.92, 12.4], [-8.47, -3.8, 14.19], [-12.77, -0.0, 14.2], [-10.62, -3.04, 14.24], [-10.63, -0.77, 14.25], [-9.51, -0.12, 16.04], [-5.35, 3.03, 16.06], [-7.4, -0.76, 16.07], [-3.2, 2.22, 16.09], [-10.65, -0.81, 17.93], [-8.45, -3.79, 17.96], [-4.3, 6.07, 17.96], [-10.56, -3.15, 17.99], [-3.18, 2.26, 19.77], [-9.57, -0.0, 19.78], [-5.32, 3.03, 19.83], [-7.43, -0.77, 19.84], [-12.71, -0.12, 21.62], [-2.15, 3.03, 21.65], [-10.6, -0.76, 21.66], [-8.5, -3.84, 21.68], [-7.45, -0.85, 23.52], [-3.19, 2.34, 23.55], [-9.51, 0.04, 23.45], [-5.3, 2.97, 23.6], [-8.48, -3.91, 25.39], [-4.25, 5.94, 25.43], [-2.11, 2.96, 25.46], [-10.63, -0.81, 25.18], [-9.9, -1.2, 27.2], [-6.26, 3.21, 27.45], [-7.87, -0.04, 27.28], [-2.66, 1.65, 27.31], [-4.15, -0.78, 6.53], [-6.32, 2.34, 6.62], [-5.97, 0.24, 7.32], [-8.18, 3.26, 7.21], [-9.55, 2.24, 8.58], [-3.23, -0.06, 8.52], [-7.41, -3.08, 8.6], [-5.34, 5.29, 8.67], [-6.32, -0.13, 10.45], [-4.24, -3.03, 10.48], [-4.2, -0.74, 10.48], [-6.39, 2.22, 10.5], [-5.35, 5.26, 12.35], [-9.55, 2.28, 12.37], [-3.2, -0.0, 12.38], [-7.36, -3.15, 12.4], [-6.38, 2.26, 14.19], [-6.37, -0.0, 14.2], [-8.52, 3.03, 14.24], [-4.22, -0.77, 14.25], [-3.11, -0.12, 16.04], [-7.45, -3.03, 16.06], [-5.3, 5.31, 16.07], [-9.6, 2.22, 16.09], [-4.25, -0.81, 17.93], [-6.35, 2.28, 17.96], [-6.4, -0.0, 17.96], [-8.46, 2.92, 17.99], [-9.58, 2.26, 19.77], [-3.17, -0.0, 19.78], [-7.42, -3.04, 19.83], [-5.33, 5.3, 19.84], [-6.31, -0.12, 21.62], [-8.55, 3.03, 21.65], [-4.2, -0.76, 21.66], [-6.4, 2.22, 21.68], [-1.08, -0.77, 23.53], [-9.52, 2.28, 23.57], [-3.17, 0.11, 23.46], [-7.33, -3.2, 23.6], [-6.47, 2.31, 25.39], [-6.46, 0.04, 25.4], [-4.3, -2.97, 25.51], [-4.28, -0.75, 25.2], [-4.43, 0.11, 27.2], [-7.56, -4.02, 27.45], [-4.72, 4.82, 27.34], [-5.58, -3.0, 27.36], [-4.07, -1.78, 41.47], [-3.36, 1.0, 40.78], [-3.1, -1.09, 38.81], [-0.67, 0.64, 38.28], [-3.64, 0.81, 36.66], [-4.39, -2.02, 36.09], [-0.87, 0.48, 34.12], [-3.15, -1.09, 33.62], [-4.96, -0.12, 31.63], [-2.53, 1.65, 31.1], [-3.24, -1.28, 29.49], [-0.92, 0.57, 28.93], [-9.39, -3.29, 41.47], [-8.68, -0.51, 40.78], [-8.42, -2.6, 38.81], [-6.0, -0.88, 38.28], [-8.97, -0.7, 36.66], [-9.71, -3.54, 36.09], [-6.2, -1.04, 34.12], [-8.48, -2.61, 33.62], [-10.29, -1.62, 31.63], [-7.83, 0.09, 31.1], [-8.6, -2.75, 29.54], [-6.15, -1.05, 28.88], [-6.22, 1.26, 41.47], [-5.51, 4.04, 40.78], [-5.25, 1.95, 38.81], [-2.82, 3.67, 38.28], [-5.8, 3.85, 36.66], [-6.54, 1.01, 36.09], [-3.02, 3.51, 34.12], [-5.3, 1.94, 33.62], [-7.13, 2.91, 31.66], [-4.67, 4.68, 31.11], [-5.46, 1.86, 29.55], [-3.06, 3.62, 28.88], [-11.54, -0.26, 41.47], [-6.53, -3.55, 40.78], [-10.57, 0.43, 38.81], [-8.15, 2.16, 38.28], [-6.82, -3.74, 36.66], [-11.86, -0.51, 36.09], [-8.35, 1.99, 34.12], [-10.63, 0.42, 33.62], [-8.15, -4.67, 31.66], [-5.67, -2.92, 31.1], [-10.82, 0.38, 29.49], [-8.32, 1.97, 28.92]], "relaxed_positions_A": [[-10.55, -0.78, 6.53], [-8.42, -3.73, 6.62], [-12.37, 0.24, 7.32], [-10.28, -2.81, 7.21], [-3.15, 2.24, 8.58], [-9.63, -0.06, 8.52], [-5.32, 2.99, 8.6], [-7.44, -0.78, 8.67], [-4.22, 5.94, 10.45], [-10.64, -3.03, 10.48], [-10.6, -0.74, 10.48], [-8.49, -3.85, 10.5], [-7.45, -0.81, 12.35], [-3.15, 2.28, 12.37], [-9.6, -0.0, 12.38], [-5.26, 2.92, 12.4], [-8.47, -3.8, 14.19], [-12.77, -0.0, 14.2], [-10.62, -3.04, 14.24], [-10.63, -0.77, 14.25], [-9.51, -0.12, 16.04], [-5.35, 3.03, 16.06], [-7.4, -0.76, 16.07], [-3.2, 2.22, 16.09], [-10.65, -0.81, 17.93], [-8.45, -3.79, 17.96], [-4.3, 6.07, 17.96], [-10.56, -3.15, 17.99], [-3.18, 2.26, 19.77], [-9.57, -0.0, 19.78], [-5.32, 3.03, 19.83], [-7.43, -0.77, 19.84], [-12.71, -0.12, 21.62], [-2.15, 3.03, 21.65], [-10.6, -0.76, 21.66], [-8.5, -3.84, 21.68], [-7.46, -0.84, 23.51], [-3.17, 2.31, 23.53], [-9.51, 0.07, 23.46], [-5.29, 2.95, 23.59], [-8.5, -3.88, 25.37], [-4.2, 5.99, 25.51], [-2.16, 2.97, 25.45], [-10.6, -0.81, 25.2], [-9.9, -1.17, 27.25], [-6.42, 3.29, 27.42], [-7.85, -0.03, 27.31], [-2.64, 1.66, 27.34], [-4.15, -0.78, 6.53], [-6.32, 2.34, 6.62], [-5.97, 0.24, 7.32], [-8.18, 3.26, 7.21], [-9.55, 2.24, 8.58], [-3.23, -0.06, 8.52], [-7.41, -3.08, 8.6], [-5.34, 5.29, 8.67], [-6.32, -0.13, 10.45], [-4.24, -3.03, 10.48], [-4.2, -0.74, 10.48], [-6.39, 2.22, 10.5], [-5.35, 5.26, 12.35], [-9.55, 2.28, 12.37], [-3.2, -0.0, 12.38], [-7.36, -3.15, 12.4], [-6.38, 2.26, 14.19], [-6.37, -0.0, 14.2], [-8.52, 3.03, 14.24], [-4.22, -0.77, 14.25], [-3.11, -0.12, 16.04], [-7.45, -3.03, 16.06], [-5.3, 5.31, 16.07], [-9.6, 2.22, 16.09], [-4.25, -0.81, 17.93], [-6.35, 2.28, 17.96], [-6.4, -0.0, 17.96], [-8.46, 2.92, 17.99], [-9.58, 2.26, 19.77], [-3.17, -0.0, 19.78], [-7.42, -3.04, 19.83], [-5.33, 5.3, 19.84], [-6.31, -0.12, 21.62], [-8.55, 3.03, 21.65], [-4.2, -0.76, 21.66], [-6.4, 2.22, 21.68], [-1.05, -0.78, 23.56], [-9.51, 2.31, 23.6], [-3.13, 0.07, 23.48], [-7.33, -3.19, 23.6], [-6.44, 2.28, 25.37], [-6.46, -0.0, 25.39], [-4.23, -2.95, 25.6], [-4.27, -0.72, 25.23], [-4.39, 0.11, 27.26], [-7.56, -4.13, 27.42], [-4.71, 4.77, 27.36], [-5.63, -2.98, 27.38], [-4.1, -1.8, 41.48], [-3.4, 0.98, 40.8], [-3.14, -1.11, 38.82], [-0.71, 0.62, 38.29], [-3.68, 0.79, 36.67], [-4.43, -2.04, 36.1], [-0.91, 0.46, 34.13], [-3.19, -1.12, 33.63], [-4.97, -0.12, 31.63], [-2.55, 1.64, 31.13], [-3.27, -1.31, 29.48], [-0.91, 0.53, 28.96], [-9.43, -3.32, 41.48], [-8.72, -0.54, 40.8], [-8.46, -2.63, 38.82], [-6.04, -0.9, 38.29], [-9.01, -0.73, 36.67], [-9.75, -3.56, 36.1], [-6.24, -1.06, 34.13], [-8.51, -2.63, 33.63], [-10.3, -1.64, 31.63], [-7.85, 0.09, 31.12], [-8.63, -2.79, 29.51], [-6.17, -1.07, 28.93], [-6.26, 1.24, 41.48], [-5.55, 4.01, 40.8], [-5.29, 1.93, 38.82], [-2.86, 3.65, 38.29], [-5.84, 3.83, 36.67], [-6.58, 0.99, 36.1], [-3.06, 3.49, 34.13], [-5.34, 1.92, 33.63], [-7.17, 2.87, 31.66], [-4.69, 4.65, 31.13], [-5.51, 1.85, 29.51], [-3.09, 3.6, 28.93], [-11.58, -0.28, 41.48], [-6.57, -3.57, 40.8], [-10.61, 0.41, 38.82], [-8.19, 2.13, 38.29], [-6.86, -3.76, 36.67], [-11.9, -0.53, 36.1], [-8.39, 1.97, 34.13], [-10.67, 0.4, 33.63], [-8.2, -4.7, 31.66], [-5.71, -2.94, 31.14], [-10.86, 0.37, 29.48], [-8.35, 2.0, 28.95]], "largest_force_eV_per_A": 0.037}, "notes_on_the_results": {"warnings": ["NbSb₂ has few states at its Fermi level, which its faces, strain or doping can therefore move, and it's calculated without spin–orbit coupling.", "The joined cell has rearranged, moving an atom of Ge in Cu₂GeS₃ by 1.3 Å, and another search could end elsewhere."]}, "run_times": ["structure search with the learned potential PET-MAD and D3 (144 atoms): 221 s on 16 vCPUs (Intel Xeon).", "r²SCAN+rVV10 potentials and edges of a bulk crystal in our DFT code (12 atoms): 20 s on 16 vCPUs (AMD EPYC).", "HSE06 band edges of a bulk crystal in our DFT code (12 atoms): 51 s on 16 vCPUs (AMD EPYC).", "r²SCAN+rVV10 relaxation of a slab in our DFT code, 5 runs (48 to 144 atoms): 63 to 839 s each on 16 vCPUs (Intel Xeon).", "r²SCAN+rVV10 single point of a slab in our DFT code, 3 runs (96 to 144 atoms): 203 to 1,031 s each on 60 vCPUs (AMD EPYC, Intel Xeon).", "r²SCAN+rVV10 single point of a slab in our DFT code, 3 runs (48 to 96 atoms): 181 to 533 s each on 16 vCPUs (Intel Xeon)."]}